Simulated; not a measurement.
{"series": "Guests on sites of Ga at the antiphase boundary on (1 1 0) in zinc-blende GaAs", "what_changes": "the guest", "about": "These values are gathered from the members' own records, and the series may have further members that aren't given here. A pair of members is compared in the methods that have both. The methods disagree on it if two put it in opposite orders, each by more than any stated margin, and it's otherwise too close to tell if one is within that margin. Signs are counted likewise. A percentage is null where the mean size is within the margin. Agreement between methods doesn't show that they're right.", "quantities": [{"quantity": "the segregation energy on the site nearest the fault's middle, in eV", "methods_and_checks": ["Each energy is against a site far from the fault, and is negative where the fault binds the guest. r²SCAN relaxed a member in VASP 6.6.1, with plane waves and PAW, and any other functional is a single point on that structure, scaled to its own volume but for HSE06, which had one k-point and adds r²SCAN's change from that to its mesh. No segregation energy has been checked against a measurement. Any checks and tests that are quoted were made in another program, our DFT code, on like cells. On 33 cases in semiconductors, the two programs' segregation energies differed on average by 0.005 eV (2%) in r²SCAN and 0.004 (2%) in HSE06, and at most by 0.04 of 1.5 eV."], "members": [{"member": "Be on a site of Ga, at a charge of −1", "r2SCAN": 0.281, "HSE06": 0.277, "PBEsol": 0.236}, {"member": "B on a site of Ga, neutral", "note": "The two farthest sites differ by 0.056 eV, or 22% of the largest energy near the fault, so the reference is that uncertain.", "r2SCAN": -0.26, "HSE06": -0.25, "PBEsol": -0.198}, {"member": "C on a site of Ga, at a charge of +1", "note": "The two farthest sites differ by 0.079 eV, or 9% of the largest energy near the fault, so the reference is that uncertain.", "r2SCAN": -0.837, "HSE06": -0.822, "PBEsol": -0.693}, {"member": "Mg on a site of Ga, at a charge of −1", "note": "The two farthest sites differ by 0.050 eV, or 8% of the largest energy near the fault, so the reference is that uncertain.", "r2SCAN": 0.634, "HSE06": 0.619, "PBEsol": 0.524}, {"member": "Al on a site of Ga, neutral", "r2SCAN": 0.266, "HSE06": 0.247, "PBEsol": 0.235}, {"member": "Si on a site of Ga, at a charge of +1", "note": "The two farthest sites differ by 0.033 eV, or 16% of the largest energy near the fault, so the reference is that uncertain.", "r2SCAN": -0.206, "HSE06": -0.215, "PBEsol": -0.16}, {"member": "Ca on a site of Ga, at a charge of −1", "note": "The two farthest sites differ by 0.141 eV, or 15% of the largest energy near the fault, so the reference is that uncertain.", "r2SCAN": 0.918, "HSE06": 0.92, "PBEsol": 0.764}, {"member": "Sc on a site of Ga, neutral", "note": "The two farthest sites differ by 0.043 eV, or 6% of the largest energy near the fault, so the reference is that uncertain.", "r2SCAN": 0.781, "HSE06": 0.769, "PBEsol": 0.708}, {"member": "Ti on a site of Ga, at a charge of +1", "r2SCAN": 0.604, "HSE06": 0.528, "PBEsol": 0.629}, {"member": "Mn on a site of Ga, at a charge of −1", "note": "The two farthest sites differ by 0.040 eV, or 8% of the largest energy near the fault, so the reference is that uncertain.", "r2SCAN": 0.476, "HSE06": 0.521, "PBEsol": 0.366}, {"member": "Zn on a site of Ga, at a charge of −1", "r2SCAN": 0.242, "HSE06": 0.27, "PBEsol": 0.187}, {"member": "Ge on a site of Ga, at a charge of +1", "r2SCAN": -0.381, "HSE06": -0.375, "PBEsol": -0.318}, {"member": "As on a site of Ga, neutral", "note": "The two farthest sites differ by 0.084 eV, or 25% of the largest energy near the fault, so the reference is that uncertain.", "r2SCAN": -0.335, "HSE06": -0.415, "PBEsol": -0.267}, {"member": "Y on a site of Ga, neutral", "note": "The two farthest sites differ by 0.086 eV, or 13% of the largest energy near the fault, so the reference is that uncertain.", "r2SCAN": 0.68, "HSE06": 0.754, "PBEsol": 0.407}, {"member": "Zr on a site of Ga, at a charge of +1", "r2SCAN": 0.564, "HSE06": 0.573, "PBEsol": 0.317}, {"member": "Cd on a site of Ga, at a charge of −1", "note": "The two farthest sites differ by 0.063 eV, or 23% of the largest energy near the fault, so the reference is that uncertain.", "r2SCAN": 0.278, "HSE06": 0.295, "PBEsol": 0.203}, {"member": "Sn on a site of Ga, at a charge of +1", "r2SCAN": -0.271, "HSE06": -0.274, "PBEsol": -0.238}, {"member": "Sb on a site of Ga, neutral", "note": "The two farthest sites differ by 0.173 eV, or 35% of the largest energy near the fault, so the reference is that uncertain.", "r2SCAN": -0.495, "HSE06": -0.588, "PBEsol": -0.48}, {"member": "Tl on a site of Ga, neutral", "note": "The two farthest sites differ by 0.046 eV, or 24% of the largest energy near the fault, so the reference is that uncertain.", "r2SCAN": -0.191, "HSE06": -0.177, "PBEsol": -0.166}], "agreement": {"margin": 0.01, "all methods": {"on_each_member's_sign": {"agree": 19, "disagree": 0}, "on_each_pair's_order": {"agree": 158, "disagree": 9, "too_close_to_tell": 4}}, "HSE06 against r2SCAN": {"on_each_member's_sign": {"agree": 19, "disagree": 0}, "on_each_pair's_order": {"agree": 165, "disagree": 3, "too_close_to_tell": 3}, "mean_difference": -0.00479, "mean_absolute_difference_as_percent_of_the_mean_size": 6.1, "mean_absolute_difference_in_changes_between_members_as_percent_of_their_mean_size": 7.6}, "PBEsol against r2SCAN": {"on_each_member's_sign": {"agree": 19, "disagree": 0}, "on_each_pair's_order": {"agree": 163, "disagree": 5, "too_close_to_tell": 3}, "mean_difference": -0.0364, "mean_absolute_difference_as_percent_of_the_mean_size": 19.0, "mean_absolute_difference_in_changes_between_members_as_percent_of_their_mean_size": 21.1}}}, {"quantity": "the segregation energy on the next site, 3.0 Å from the fault's middle, in eV", "methods_and_checks": ["Each energy is against a site far from the fault, and is negative where the fault binds the guest. r²SCAN relaxed a member in VASP 6.6.1, with plane waves and PAW, and any other functional is a single point on that structure, scaled to its own volume but for HSE06, which had one k-point and adds r²SCAN's change from that to its mesh. No segregation energy has been checked against a measurement. Any checks and tests that are quoted were made in another program, our DFT code, on like cells. On 33 cases in semiconductors, the two programs' segregation energies differed on average by 0.005 eV (2%) in r²SCAN and 0.004 (2%) in HSE06, and at most by 0.04 of 1.5 eV."], "members": [{"member": "Be on a site of Ga, at a charge of −1", "r2SCAN": 0.008, "HSE06": 0.008, "PBEsol": 0.014}, {"member": "B on a site of Ga, neutral", "note": "The two farthest sites differ by 0.056 eV, or 22% of the largest energy near the fault, so the reference is that uncertain.", "r2SCAN": 0.08, "HSE06": 0.09, "PBEsol": 0.088}, {"member": "C on a site of Ga, at a charge of +1", "note": "The two farthest sites differ by 0.079 eV, or 9% of the largest energy near the fault, so the reference is that uncertain.", "r2SCAN": 0.076, "HSE06": 0.101, "PBEsol": 0.088}, {"member": "Mg on a site of Ga, at a charge of −1", "note": "The two farthest sites differ by 0.050 eV, or 8% of the largest energy near the fault, so the reference is that uncertain.", "r2SCAN": -0.093, "HSE06": -0.099, "PBEsol": -0.098}, {"member": "Al on a site of Ga, neutral", "r2SCAN": 0.011, "HSE06": 0.008, "PBEsol": 0.01}, {"member": "Si on a site of Ga, at a charge of +1", "note": "The two farthest sites differ by 0.033 eV, or 16% of the largest energy near the fault, so the reference is that uncertain.", "r2SCAN": 0.069, "HSE06": 0.074, "PBEsol": 0.07}, {"member": "Ca on a site of Ga, at a charge of −1", "note": "The two farthest sites differ by 0.141 eV, or 15% of the largest energy near the fault, so the reference is that uncertain.", "r2SCAN": -0.241, "HSE06": -0.235, "PBEsol": -0.241}, {"member": "Sc on a site of Ga, neutral", "note": "The two farthest sites differ by 0.043 eV, or 6% of the largest energy near the fault, so the reference is that uncertain.", "r2SCAN": -0.104, "HSE06": -0.1, "PBEsol": -0.1}, {"member": "Ti on a site of Ga, at a charge of +1", "r2SCAN": -0.041, "HSE06": -0.029, "PBEsol": -0.03}, {"member": "Mn on a site of Ga, at a charge of −1", "note": "The two farthest sites differ by 0.040 eV, or 8% of the largest energy near the fault, so the reference is that uncertain.", "r2SCAN": -0.088, "HSE06": -0.09, "PBEsol": -0.084}, {"member": "Zn on a site of Ga, at a charge of −1", "r2SCAN": -0.053, "HSE06": -0.054, "PBEsol": -0.051}, {"member": "Ge on a site of Ga, at a charge of +1", "r2SCAN": 0.032, "HSE06": 0.039, "PBEsol": 0.035}, {"member": "As on a site of Ga, neutral", "note": "The two farthest sites differ by 0.084 eV, or 25% of the largest energy near the fault, so the reference is that uncertain.", "r2SCAN": -0.181, "HSE06": -0.178, "PBEsol": -0.165}, {"member": "Y on a site of Ga, neutral", "note": "The two farthest sites differ by 0.086 eV, or 13% of the largest energy near the fault, so the reference is that uncertain.", "r2SCAN": -0.18, "HSE06": -0.175, "PBEsol": -0.174}, {"member": "Zr on a site of Ga, at a charge of +1", "r2SCAN": -0.074, "HSE06": -0.068, "PBEsol": -0.067}, {"member": "Cd on a site of Ga, at a charge of −1", "note": "The two farthest sites differ by 0.063 eV, or 23% of the largest energy near the fault, so the reference is that uncertain.", "r2SCAN": -0.112, "HSE06": -0.114, "PBEsol": -0.108}, {"member": "Sn on a site of Ga, at a charge of +1", "r2SCAN": -0.005, "HSE06": -0.001, "PBEsol": -0.001}, {"member": "Sb on a site of Ga, neutral", "note": "The two farthest sites differ by 0.173 eV, or 35% of the largest energy near the fault, so the reference is that uncertain.", "r2SCAN": -0.301, "HSE06": -0.298, "PBEsol": -0.275}, {"member": "Tl on a site of Ga, neutral", "note": "The two farthest sites differ by 0.046 eV, or 24% of the largest energy near the fault, so the reference is that uncertain.", "r2SCAN": -0.08, "HSE06": -0.076, "PBEsol": -0.074}], "agreement": {"margin": 0.01, "all methods": {"on_each_member's_sign": {"agree": 16, "disagree": 0, "too_close_to_tell": 3}, "on_each_pair's_order": {"agree": 158, "disagree": 0, "too_close_to_tell": 13}}, "HSE06 against r2SCAN": {"on_each_member's_sign": {"agree": 16, "disagree": 0, "too_close_to_tell": 3}, "on_each_pair's_order": {"agree": 159, "disagree": 0, "too_close_to_tell": 12}, "mean_difference": 0.00421, "mean_absolute_difference_as_percent_of_the_mean_size": 5.9, "mean_absolute_difference_in_changes_between_members_as_percent_of_their_mean_size": 5.8}, "PBEsol against r2SCAN": {"on_each_member's_sign": {"agree": 16, "disagree": 0, "too_close_to_tell": 3}, "on_each_pair's_order": {"agree": 161, "disagree": 0, "too_close_to_tell": 10}, "mean_difference": 0.006, "mean_absolute_difference_as_percent_of_the_mean_size": 6.9, "mean_absolute_difference_in_changes_between_members_as_percent_of_their_mean_size": 5.9}}}]}